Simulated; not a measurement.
{"series": "Core-level shifts of Si in wurtzite GaN", "what_changes": "its site, its partner and the charge", "about": "These values are gathered from the members' own records, and the series may have further members that aren't given here. A pair of members is compared in the methods that have both. The methods disagree on it if two put it in opposite orders, each by more than any stated margin, and it's otherwise too close to tell if one is within that margin. Signs are counted likewise. A percentage is null where the mean size is within the margin. Agreement between methods doesn't show that they're right.", "quantities": [{"quantity": "its Si 2p shift, against the line of Si_Ga(+1) in the same crystal, in eV", "methods_and_checks": ["Each is a ΔSCF shift in VASP, with a whole core hole, on r²SCAN's structure in a cell of 156 sites, and is positive for a higher binding energy. A small v is a vacancy. This method missed its lab check: r²SCAN's shifts of hosts' atoms were a mean 56% off those measured for the same bonds at surfaces, at interfaces and in films, mostly too large at charged defects and too small at neutral ones, and its shifts of guests were 89% off. That of Si–H in silicon had the wrong sign, and no metal's line was checked. In our tests on a few gas molecules, the frozen core of this PAW file for Si made Si 2p shifts about 10% larger than all-electron ΔSCF's in PySCF with bonds to F or Cl, and about 20% with bonds to O."], "members": [{"member": "Al_Ga–Si_Ga(+1)", "note": "The Si has 4 N at 1.78 to 1.79 Å.", "r²SCAN": 0.02, "HSE06": 0.02, "PBEsol": 0.02}, {"member": "Be_Ga–Si_Ga(0)", "note": "The Si has 4 N at 1.75 to 1.81 Å.", "r²SCAN": -0.52, "HSE06": -0.54, "PBEsol": -0.51}, {"member": "Ca_Ga–Si_Ga(0)", "note": "The Si has 4 N at 1.72 to 1.80 Å.", "r²SCAN": -0.57, "HSE06": -0.58, "PBEsol": -0.56}, {"member": "Cd_Ga–Si_Ga(0)", "note": "The Si has 4 N at 1.73 to 1.79 Å.", "r²SCAN": -0.54, "HSE06": -0.54, "PBEsol": -0.53}, {"member": "In_Ga–Si_Ga(+1)", "note": "The Si has 4 N at 1.76 to 1.79 Å.", "r²SCAN": -0.06, "HSE06": -0.05, "PBEsol": -0.06}, {"member": "Li_Ga–Si_Ga(-1)", "note": "The Si has 4 N at 1.72 to 1.80 Å.", "r²SCAN": -1.01, "HSE06": -1.03, "PBEsol": -0.99}, {"member": "Mg_Ga–Si_Ga(0)", "note": "The Si has 4 N at 1.74 to 1.79 Å.", "r²SCAN": -0.5, "HSE06": -0.51, "PBEsol": -0.49}, {"member": "Sc_Ga–Si_Ga(+1)", "note": "The Si has 4 N at 1.75 to 1.79 Å.", "r²SCAN": -0.09, "HSE06": -0.08, "PBEsol": -0.09}, {"member": "Si_Ga–F_i(0)", "note": "The Si has 1 F at 1.79 Å and 4 N at 1.83 to 1.85 Å.", "r²SCAN": -0.16, "HSE06": -0.17, "PBEsol": -0.19}, {"member": "Si_Ga–H_i(0)", "note": "The Si has 1 H at 1.59 Å and 4 N at 1.82 to 1.93 Å.", "r²SCAN": -0.78, "HSE06": -0.79, "PBEsol": -0.79}, {"member": "Si_Ga–N_i(0)", "note": "The Si has 4 N at 1.66 to 1.79 Å.", "r²SCAN": -1.1, "HSE06": -1.11, "PBEsol": -1.07}, {"member": "Si_Ga–Zn_Ga(0)", "note": "The Si has 4 N at 1.74 to 1.79 Å.", "r²SCAN": -0.51, "HSE06": -0.52, "PBEsol": -0.5}, {"member": "Si_Ga–v_Ga(-2)", "note": "The Si has 4 N at 1.69 to 1.81 Å.", "r²SCAN": -1.47, "HSE06": -1.49, "PBEsol": -1.44}, {"member": "Si_N(-1)", "note": "The Si has 4 Ga at 2.19 to 2.20 Å.", "r²SCAN": -5.7, "HSE06": -5.77, "PBEsol": -5.24}], "agreement": {"margin": 0.1, "all methods": {"on_each_member's_sign": {"agree": 11, "disagree": 0, "too_close_to_tell": 3}, "on_each_pair's_order": {"agree": 75, "disagree": 0, "too_close_to_tell": 16}}, "HSE06 against r²SCAN": {"on_each_member's_sign": {"agree": 11, "disagree": 0, "too_close_to_tell": 3}, "on_each_pair's_order": {"agree": 75, "disagree": 0, "too_close_to_tell": 16}, "mean_difference": -0.0121, "mean_absolute_difference_as_percent_of_the_mean_size": 1.6, "mean_absolute_difference_in_changes_between_members_as_percent_of_their_mean_size": 1.6}, "PBEsol against r²SCAN": {"on_each_member's_sign": {"agree": 11, "disagree": 0, "too_close_to_tell": 3}, "on_each_pair's_order": {"agree": 76, "disagree": 0, "too_close_to_tell": 15}, "mean_difference": 0.0393, "mean_absolute_difference_as_percent_of_the_mean_size": 4.8, "mean_absolute_difference_in_changes_between_members_as_percent_of_their_mean_size": 6.8}}}]}